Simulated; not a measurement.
{"series": "Core-level shifts of the host's atoms around a guest on a site of Cu next to a vacancy of O in cuprite Cu₂O", "what_changes": "the guest and the charge, and with them at times the shape or the kind of site", "about": "These values are gathered from the members' own records, and the series may have further members that aren't given here. A pair of members is compared in the methods that have both. The methods disagree on it if two put it in opposite orders, each by more than any stated margin, and it's otherwise too close to tell if one is within that margin. Signs are counted likewise. A percentage is null where the mean size is within the margin. Agreement between methods doesn't show that they're right.", "quantities": [{"quantity": "the O 1s shift of any O that is bonded to H, or else of the defect's own O, or else of the one whose bonds it changes most, or if our count of bonds finds none, of the one within 5.5 Å that has the largest initial-state shift, against its own site in the perfect crystal (or, if it's on none, the mean of the sites), in eV", "methods_and_checks": ["Each is a ΔSCF shift in VASP, with a whole core hole, on r²SCAN's structure in a cell of 120 sites, and is positive for a higher binding energy. A small v is a vacancy. This method missed its lab check: r²SCAN's shifts of hosts' atoms were a mean 56% off those measured for the same bonds at surfaces, at interfaces and in films, mostly too large at charged defects and too small at neutral ones, and its shifts of guests were 89% off. That of Si–H in silicon had the wrong sign, and no metal's line was checked."], "members": [{"member": "Mg_Cu–v_O(-1)", "note": "The O is part of the defect itself, on no site of O's own or sharing one, and has 1 Mg at 1.90 Å and 3 Cu at 1.90 to 2.23 Å.", "r²SCAN": -3.01, "HSE06": -3.26, "PBEsol": -2.89}, {"member": "Zn_Cu–v_O(+1)", "note": "The O is on or near a site of its own, 1.9 Å from the nearest part of the defect, and has 3 Cu at 1.86 to 1.87 Å and 1 Zn at 1.93 Å.", "r²SCAN": 0.41, "HSE06": 0.55, "PBEsol": 0.37}, {"member": "Zn_Cu–v_O(-1)", "note": "The O is on or near a site of its own, 2.0 Å from the nearest part of the defect, and has 3 Cu at 1.84 to 1.86 Å and 1 Zn at 2.01 Å. With the hole the far atoms feel only part of the charge that they do of a hole in the perfect crystal (72% in PBEsol). So some charge may have fallen towards that hole, or another final state may lie close by, and this shift is less sure.", "r²SCAN": -0.95, "HSE06": -1.04, "PBEsol": -0.9}], "agreement": {"margin": 0.1, "all methods": {"on_each_member's_sign": {"agree": 3, "disagree": 0}, "on_each_pair's_order": {"agree": 3, "disagree": 0}}, "HSE06 against r²SCAN": {"on_each_member's_sign": {"agree": 3, "disagree": 0}, "on_each_pair's_order": {"agree": 3, "disagree": 0}, "mean_difference": -0.0667, "mean_absolute_difference_as_percent_of_the_mean_size": 11.0, "mean_absolute_difference_in_changes_between_members_as_percent_of_their_mean_size": 11.4}, "PBEsol against r²SCAN": {"on_each_member's_sign": {"agree": 3, "disagree": 0}, "on_each_pair's_order": {"agree": 3, "disagree": 0}, "mean_difference": 0.0433, "mean_absolute_difference_as_percent_of_the_mean_size": 4.8, "mean_absolute_difference_in_changes_between_members_as_percent_of_their_mean_size": 4.7}}}, {"quantity": "the Cu 2p shift of the defect's own Cu, or else of the one whose bonds it changes most, or if our count of bonds finds none, of the one within 5.5 Å that has the largest initial-state shift, against its own site in the perfect crystal (or, if it's on none, the mean of the sites), in eV", "methods_and_checks": ["Each is a ΔSCF shift in VASP, with a whole core hole, on r²SCAN's structure in a cell of 120 sites, and is positive for a higher binding energy. A small v is a vacancy. This method missed its lab check: r²SCAN's shifts of hosts' atoms were a mean 56% off those measured for the same bonds at surfaces, at interfaces and in films, mostly too large at charged defects and too small at neutral ones, and its shifts of guests were 89% off. That of Si–H in silicon had the wrong sign, and no metal's line was checked."], "members": [{"member": "Mg_Cu–v_O(-1)", "note": "The Cu is bonded to the defect's own Cu, and has 1 O at 1.94 Å and 3 Cu at 2.41 to 2.48 Å.", "r²SCAN": -0.6, "HSE06": -0.7, "PBEsol": -0.57}, {"member": "Zn_Cu–v_O(+1)", "note": "The Cu is on or near a site of its own, 1.5 Å from the nearest part of the defect, and has 1 O at 1.93 Å, 2 Cu at 2.42 to 2.43 Å and 1 Zn at 2.48 Å.", "r²SCAN": 0.76, "HSE06": 0.89, "PBEsol": 0.71}, {"member": "Zn_Cu–v_O(-1)", "note": "The Cu is on or near a site of its own, 1.5 Å from the nearest part of the defect, and has 1 O at 1.94 Å, 2 Cu at 2.34 to 2.38 Å and 1 Zn at 2.58 Å. With the hole the far atoms feel only part of the charge that they do of a hole in the perfect crystal (48% in r²SCAN, 73% in HSE06 and 39% in PBEsol). So some charge may have fallen towards that hole, or another final state may lie close by, and this shift is less sure.", "r²SCAN": -0.59, "HSE06": -0.8, "PBEsol": -0.49}], "agreement": {"margin": 0.1, "all methods": {"on_each_member's_sign": {"agree": 3, "disagree": 0}, "on_each_pair's_order": {"agree": 2, "disagree": 0, "too_close_to_tell": 1}}, "HSE06 against r²SCAN": {"on_each_member's_sign": {"agree": 3, "disagree": 0}, "on_each_pair's_order": {"agree": 2, "disagree": 0, "too_close_to_tell": 1}, "mean_difference": -0.06, "mean_absolute_difference_as_percent_of_the_mean_size": 22.6, "mean_absolute_difference_in_changes_between_members_as_percent_of_their_mean_size": 25.0}, "PBEsol against r²SCAN": {"on_each_member's_sign": {"agree": 3, "disagree": 0}, "on_each_pair's_order": {"agree": 2, "disagree": 0, "too_close_to_tell": 1}, "mean_difference": 0.0267, "mean_absolute_difference_as_percent_of_the_mean_size": 9.2, "mean_absolute_difference_in_changes_between_members_as_percent_of_their_mean_size": 11.0}}}]}